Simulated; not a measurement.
{"material": "Fd-3m La₂Zr₂O₇(110) on Pnma NdScO₃(100)", "family": "junctions of semiconductors and insulators", "design": {"substrate": "NdScO3", "film": "La2Zr2O7", "fit": 1}, "method": "One abrupt interface between two stoichiometric slabs in vacuum, at 0 K, with the film strained to the substrate. Indices are on the axes of each space group's standard setting. Each crystal was relaxed beforehand in r²SCAN+rVV10 in VASP. The learned potential PET-MAD ranked its faces and endings, and with D3 chose the arrangement, and but for magnetic metals and some other magnets set the film's thinning and inner displacements and each slab's far face, which DFT holds as they are. r²SCAN+rVV10 in our DFT code (PAW, 480 eV, dipole correction) relaxed up to 6 Å on each side of the interface, and the same atoms of each slab alone, for up to three pairs of endings. The values are those of the pair with the highest work of separation less the cost of its two cuts, which is the potential's less what the bare slabs gain in DFT. Band edges are those of the unstrained bulk crystals in HSE06, plus any spin–orbit shift from r²SCAN in VASP, lined up by the atoms' potentials in each slab's middle, and followed to the interface along any field there.", "check_against_measurements": {"summary": "The valence offsets were compared with published measurements on 103 pairs, whatever face was measured, and the conduction offsets on 40, many of them derived from measured gaps. They were 0.91 and 0.93 eV off (root mean square). Half of the valence offsets were within 0.38 eV, but 19 missed by over 1 eV, and the worst by 3.9 eV. Sorted afterwards, those with a face that is said to be made neutral by a partly filled plane, or with a warning of a field, did no better than predicting no change, and those with a gap of over 6 eV were about 1.2 eV off. The work and the dipole are unchecked. About a fifth of the library was added after this comparison: most of its magnets, ordered alloys and semimetals, every crystal of over 24 atoms, and those with Pr, Nd or a noble gas.", "properties": {"valence offset": {"bar": "missed, with a mean error in a change of 0.92 eV, against a bar of 0.35 and 1.76 for predicting no change", "least_change_taken_as_resolved": "0.95 eV"}, "conduction offset": {"bar": "missed, with a mean error in a change of 0.70 eV, against a bar of 0.35 and 1.42 for predicting no change", "least_change_taken_as_resolved": "0.95 eV"}}}, "known_limit": "Our DFT code often warns that a k-mesh, which is shifted off Γ, lacks the crystal's symmetry. For 107 bulk crystals with that warning, the HSE06 gaps were within 0.1 eV of VASP's. Its effect on the slabs is untested.", "warnings": ["The 4f electrons of Nd are held in the core, as for a trivalent atom, by pslibrary's PAW files with an added f projector that was set by agreement with VASP.", "In real NdScO₃, 4f levels can lie inside this gap, which may then be narrower by half an eV or more, and neither code has them.", "Nothing tests how far the two crystals would react in time, or whether this interface could be grown. Other faces, endings or oxygen contents can give very different values."], "caution": "Some of these results are doubtful; see the notes after them.", "substrate": {"formula": "NdScO3", "space_group": "Pnma", "lattice_lengths_A": [5.796, 8.004, 5.571], "face": "(100)", "cells_in_the_ending": 1, "outer_planes_before_relaxing": "O₂, NdO at 0.9 Å, Sc₂O at 1.2 Å, Nd at 1.5 Å", "on_the_relaxed_bare_face": "each element's outermost atom lies at a depth of 0.0 Å for O, 0.7 Å for Nd and 0.9 Å for Sc", "hse06_gap_eV": 6.12, "r2scan_rvv10_gap_without_spin_orbit_coupling_eV": 4.91, "spin_orbit_coupling_included": true, "bare_ionisation_energy_eV": 7.08, "bare_electron_affinity_eV": 0.96}, "film": {"formula": "La2Zr2O7", "space_group": "Fd-3m", "lattice_lengths_A": [10.784, 10.784, 10.784], "face": "(110)", "cells_in_the_ending": 1, "outer_planes_before_relaxing": "O₂, LaZr at 0.3 Å, O₂ at 0.7 Å, La₂Zr₂O₆ at 2.2 Å (the cut goes through a plane of O₄, and leaves it partly filled, with O₂)", "on_the_relaxed_bare_face": "each element's outermost atom lies at a depth of 0.0 Å for O, 0.3 Å for La and 0.3 Å for Zr", "note": "The lattice lengths are the unstrained crystal's, and the bare levels the strained film's.", "hse06_gap_eV": 5.55, "r2scan_rvv10_gap_without_spin_orbit_coupling_eV": 4.49, "spin_orbit_coupling_included": true, "bare_ionisation_energy_eV": 6.62, "bare_electron_affinity_eV": 1.08}, "fit": "1 cell of La₂Zr₂O₇(110) on 2 of NdScO₃(100), with [1-10] along [010], in 89.2 Å² and 250 atoms; the film is strained by +5.0% and +3.3% in the plane and −2.4% along its normal", "values": {"valence_offset_eV": 0.25, "conduction_offset_eV": -0.32, "work_of_separation_J_per_m2": 1.15, "shortest_distance_across_A": 2.15, "interface_dipole_eV": -0.21, "alignment": "straddling (type I), with the lower conduction edge in La₂Zr₂O₇ and the higher valence edge in La₂Zr₂O₇"}, "standard_errors": {}, "definitions": {"valence_offset_eV": "The film's valence edge less the substrate's.", "conduction_offset_eV": "The film's conduction edge less the substrate's.", "work_of_separation_J_per_m2": "The energy to part the interface into two relaxed slabs, with the film still strained.", "shortest_distance_across_A": "The shortest distance between an atom of the substrate and one of the film.", "interface_dipole_eV": "How far joining raises the film's levels against the substrate's, from where a common vacuum level puts them."}, "search": ["the learned potential PET-MAD, with D3's dispersion, relaxed 32 placings, and has a work of separation of 1.17 J/m² for this one", "NdScO₃ ends, before relaxing and in one cell of its face, in O₂, NdO at 0.9 Å, Sc₂O at 1.2 Å, Nd at 1.5 Å", "La₂Zr₂O₇ ends, before relaxing and in one cell of its face, in O₂, LaZr at 0.3 Å, O₂ at 0.7 Å, La₂Zr₂O₆ at 2.2 Å (the cut goes through a plane of O₄, and leaves it partly filled, with O₂)", "the potential has no spin, and was given La in place of Nd"], "other_endings": [], "bonding": "shortest distance across 2.15 Å (O–Sc, the film's atom first); contacts within 1.17 times their covalent radii and 0.7 Å of both atoms' shortest: O–Sc 2.2 per nm² at 2.15 Å, La–O 5.6 per nm² at 2.40–2.78 Å, O–Nd 3.4 per nm² at 2.41–2.56 Å, Zr–O 1.1 per nm² at 2.70 Å", "structure": {"cell_A": [[0.0, 8.004, 0.0], [-11.143, 0.0, 0.0], [0.0, 0.0, 53.76]], "symbols": "O O Nd O Sc Sc O Nd O O O O Nd O Sc Sc O Nd O O O O Nd O Sc Sc O Nd O O O O Nd O Sc Sc O Nd O O O O Nd O Sc Sc O Nd O O O O Nd O Sc Sc O Nd O O O O Nd O Sc Sc O Nd O O O O Nd O Sc Sc O Nd O O O O Nd O Sc Sc O Nd O O O O Nd O Sc Sc O Nd O O O O Nd O Sc Sc O Nd O O O O Nd O Sc Sc O Nd O O O O Nd O Sc Sc O Nd O O O O Nd O Sc Sc O Nd O O O O La Zr O O La La Zr Zr O O O O O O O O O O La La Zr Zr O O O O La La Zr Zr O O O O O O O O O O La La Zr Zr O O O O La La Zr Zr O O O O O O O O O O La La Zr Zr O O O O La La Zr Zr O O O O O O O O O O La La Zr Zr O O O O La La Zr Zr O O O O O O O O La Zr O O", "substrate_atoms": 140, "positions_from_the_learned_potential_A": [[-1.95, 3.89, 7.23], [-1.95, 0.12, 7.23], [-2.71, 6.01, 7.91], [-5.09, 2.0, 7.83], [-5.74, 0.1, 8.17], [-5.74, 3.91, 8.17], [-0.36, 6.0, 8.19], [-2.82, 2.01, 8.3], [-3.96, 4.39, 9.3], [-3.96, 7.61, 9.3], [-1.1, 3.61, 9.9], [-1.1, 0.39, 9.91], [-5.48, 6.0, 10.69], [-3.35, 2.0, 10.81], [-2.82, 0.02, 11.02], [-2.82, 3.99, 11.02], [-2.25, 6.0, 11.15], [-0.08, 2.0, 11.36], [-4.47, 4.46, 12.21], [-4.47, 7.55, 12.21], [-1.69, 3.54, 12.8], [-1.69, 0.46, 12.8], [-2.87, 6.0, 13.63], [-4.96, 2.0, 13.72], [-5.57, 0.0, 13.96], [-5.57, 4.0, 13.96], [-0.61, 6.0, 14.19], [-2.7, 2.0, 14.28], [-3.89, 4.46, 15.11], [-3.89, 7.55, 15.11], [-1.1, 3.54, 15.7], [-1.1, 0.46, 15.7], [-5.49, 6.0, 16.53], [-3.39, 2.0, 16.62], [-2.79, 0.0, 16.85], [-2.79, 4.0, 16.85], [-2.18, 6.0, 17.09], [-0.08, 2.0, 17.18], [-4.47, 4.46, 18.01], [-4.47, 7.55, 18.01], [-1.69, 3.54, 18.6], [-1.69, 0.46, 18.6], [-2.87, 6.0, 19.42], [-4.96, 2.0, 19.52], [-5.57, 0.0, 19.75], [-5.57, 4.0, 19.75], [-0.61, 6.0, 19.98], [-2.7, 2.0, 20.08], [-3.89, 4.46, 20.91], [-3.89, 7.55, 20.91], [-1.12, 3.58, 21.49], [-1.12, 0.43, 21.48], [-5.47, 6.0, 22.35], [-3.39, 2.0, 22.47], [-2.78, 0.01, 22.69], [-2.78, 3.99, 22.7], [-2.29, 6.0, 22.95], [-0.07, 2.02, 22.95], [-4.47, 4.36, 23.89], [-4.46, 7.63, 23.9], [-1.67, 3.52, 24.39], [-1.65, 0.49, 24.36], [-2.86, 5.98, 25.42], [-5.28, 1.99, 25.64], [-5.42, 7.92, 25.62], [-5.42, 4.07, 25.63], [-0.58, 6.01, 25.76], [-2.74, 1.96, 26.01], [-3.71, 4.15, 26.73], [-3.75, 7.75, 26.75], [-7.52, 3.89, 7.23], [-7.52, 0.12, 7.23], [-8.28, 6.01, 7.91], [-10.66, 2.0, 7.83], [-0.17, 0.1, 8.17], [-0.17, 3.91, 8.17], [-5.93, 6.0, 8.19], [-8.39, 2.01, 8.3], [-9.53, 4.39, 9.3], [-9.53, 7.61, 9.3], [-6.67, 3.61, 9.9], [-6.67, 0.39, 9.91], [-11.05, 6.0, 10.69], [-8.92, 2.0, 10.81], [-8.4, 0.02, 11.02], [-8.4, 3.99, 11.02], [-7.83, 6.0, 11.15], [-5.65, 2.0, 11.36], [-10.04, 4.46, 12.21], [-10.04, 7.55, 12.21], [-7.26, 3.54, 12.8], [-7.26, 0.46, 12.8], [-8.44, 6.0, 13.63], [-10.54, 2.0, 13.72], [0.0, 0.0, 13.96], [0.0, 4.0, 13.96], [-6.18, 6.0, 14.19], [-8.27, 2.0, 14.28], [-9.46, 4.46, 15.11], [-9.46, 7.55, 15.11], [-6.67, 3.54, 15.7], [-6.67, 0.46, 15.7], [-11.06, 6.0, 16.53], [-8.96, 2.0, 16.62], [-8.36, 0.0, 16.85], [-8.36, 4.0, 16.85], [-7.75, 6.0, 17.09], [-5.66, 2.0, 17.18], [-10.04, 4.46, 18.01], [-10.04, 7.55, 18.01], [-7.26, 3.54, 18.6], [-7.26, 0.46, 18.6], [-8.44, 6.0, 19.42], [-10.54, 2.0, 19.52], [0.0, 0.0, 19.75], [0.0, 4.0, 19.75], [-6.18, 6.0, 19.98], [-8.27, 2.0, 20.08], [-9.46, 4.46, 20.91], [-9.46, 7.55, 20.91], [-6.65, 3.57, 21.52], [-6.65, 0.43, 21.51], [-11.11, 5.99, 22.35], [-8.85, 2.0, 22.5], [-8.35, 7.99, 22.64], [-8.35, 4.01, 22.66], [-7.77, 6.0, 22.81], [-5.68, 2.0, 23.05], [-10.1, 4.33, 23.73], [-10.06, 7.61, 23.73], [-7.24, 3.65, 24.49], [-7.23, 0.37, 24.47], [-8.3, 6.05, 25.21], [-10.57, 2.0, 25.49], [-11.12, 7.97, 25.45], [-11.14, 4.03, 25.53], [-6.05, 5.99, 25.88], [-8.31, 2.03, 25.88], [-9.44, 4.61, 26.48], [-9.35, 7.72, 26.52], [-0.92, 7.9, 46.5], [-1.14, 3.24, 46.53], [-10.67, 6.08, 46.28], [-11.04, 1.73, 46.2], [-9.47, 3.13, 45.95], [-9.44, 0.07, 45.97], [-2.44, 3.68, 44.57], [-2.53, 7.66, 44.46], [-8.32, 3.61, 44.38], [-8.25, 7.8, 44.34], [-0.92, 5.74, 44.52], [-3.67, 1.7, 44.36], [-7.46, 1.7, 44.29], [-8.94, 5.71, 44.57], [-0.6, 1.68, 44.39], [-4.02, 5.69, 44.51], [-9.54, 3.39, 42.86], [-6.64, 4.1, 43.19], [-6.64, 7.27, 43.16], [-9.52, 0.02, 42.85], [-5.32, 1.79, 42.84], [-10.95, 5.66, 42.55], [-10.98, 1.69, 42.51], [-5.17, 5.68, 42.8], [-1.08, 0.06, 42.28], [-3.86, 7.27, 42.29], [-3.91, 4.07, 42.27], [-1.08, 3.34, 42.29], [-8.07, 7.7, 40.76], [-8.07, 3.69, 40.77], [-2.5, 7.69, 40.77], [-2.49, 3.69, 40.76], [-6.71, 1.69, 40.76], [-9.42, 5.7, 40.76], [-1.61, 5.7, 40.76], [-3.38, 1.69, 40.77], [-6.19, 5.68, 40.77], [-9.95, 1.7, 40.76], [-3.89, 7.32, 39.23], [-1.1, 0.07, 39.23], [-1.09, 3.32, 39.23], [-3.9, 4.06, 39.23], [-10.85, 5.69, 38.9], [-5.28, 1.69, 38.9], [-5.28, 5.69, 38.91], [-10.85, 1.69, 38.91], [-6.67, 4.07, 38.58], [-9.46, 3.32, 38.59], [-9.47, 0.06, 38.58], [-6.67, 7.32, 38.59], [-2.5, 3.69, 37.04], [-2.49, 7.7, 37.04], [-8.07, 3.69, 37.05], [-8.07, 7.7, 37.04], [-1.14, 5.69, 37.04], [-3.85, 1.69, 37.04], [-7.18, 1.69, 37.04], [-8.95, 5.69, 37.05], [-0.62, 1.68, 37.04], [-4.38, 5.7, 37.04], [-9.46, 3.32, 35.5], [-6.67, 4.07, 35.51], [-6.66, 7.33, 35.5], [-9.47, 0.06, 35.51], [-5.28, 1.69, 35.18], [-10.85, 5.69, 35.18], [-10.85, 1.69, 35.18], [-5.28, 5.69, 35.18], [-1.1, 0.06, 34.86], [-3.89, 7.32, 34.87], [-3.9, 4.07, 34.86], [-1.09, 3.32, 34.86], [-8.07, 7.7, 33.32], [-8.07, 3.69, 33.32], [-2.5, 7.69, 33.32], [-2.49, 3.69, 33.32], [-6.71, 1.69, 33.32], [-9.42, 5.7, 33.32], [-1.61, 5.7, 33.32], [-3.38, 1.69, 33.33], [-6.19, 5.68, 33.32], [-9.95, 1.7, 33.32], [-3.86, 7.29, 31.75], [-1.03, 0.06, 31.84], [-0.9, 3.34, 32.05], [-3.84, 4.1, 31.74], [-11.13, 5.66, 31.58], [-5.24, 1.76, 31.31], [-5.2, 5.7, 31.38], [-10.95, 1.65, 31.52], [-6.58, 4.01, 30.99], [-9.45, 3.34, 31.1], [-9.36, 7.96, 31.45], [-6.65, 7.26, 31.1], [-2.76, 3.87, 29.23], [-2.9, 7.62, 29.26], [-8.13, 3.58, 29.71], [-8.21, 7.78, 29.88], [-1.22, 5.75, 29.56], [-3.81, 1.74, 29.51], [-7.26, 1.61, 29.77], [-8.59, 5.68, 29.35], [-0.8, 2.15, 29.72], [-4.27, 5.75, 29.52], [-9.07, 2.64, 28.12], [-10.09, 0.16, 29.09], [-10.58, 6.11, 27.99], [-10.97, 1.79, 28.07], [-1.06, 0.39, 27.25], [-1.02, 3.37, 27.3]], "relaxed_positions_A": [[-1.95, 3.89, 7.23], [-1.95, 0.12, 7.23], [-2.71, 6.01, 7.91], [-5.09, 2.0, 7.83], [-5.74, 0.1, 8.17], [-5.74, 3.91, 8.17], [-0.36, 6.0, 8.19], [-2.82, 2.01, 8.3], [-3.96, 4.39, 9.3], [-3.96, 7.61, 9.3], [-1.1, 3.61, 9.9], [-1.1, 0.39, 9.91], [-5.48, 6.0, 10.69], [-3.35, 2.0, 10.81], [-2.82, 0.02, 11.02], [-2.82, 3.99, 11.02], [-2.25, 6.0, 11.15], [-0.08, 2.0, 11.36], [-4.47, 4.46, 12.21], [-4.47, 7.55, 12.21], [-1.69, 3.54, 12.8], [-1.69, 0.46, 12.8], [-2.87, 6.0, 13.63], [-4.96, 2.0, 13.72], [-5.57, 0.0, 13.96], [-5.57, 4.0, 13.96], [-0.61, 6.0, 14.19], [-2.7, 2.0, 14.28], [-3.89, 4.46, 15.11], [-3.89, 7.55, 15.11], [-1.1, 3.54, 15.7], [-1.1, 0.46, 15.7], [-5.49, 6.0, 16.53], [-3.39, 2.0, 16.62], [-2.79, 0.0, 16.85], [-2.79, 4.0, 16.85], [-2.18, 6.0, 17.09], [-0.08, 2.0, 17.18], [-4.47, 4.46, 18.01], [-4.47, 7.55, 18.01], [-1.69, 3.54, 18.6], [-1.69, 0.46, 18.6], [-2.87, 6.0, 19.42], [-4.96, 2.0, 19.52], [-5.57, 0.0, 19.75], [-5.57, 4.0, 19.75], [-0.61, 6.0, 19.98], [-2.7, 2.0, 20.08], [-3.89, 4.46, 20.91], [-3.89, 7.55, 20.91], [-1.13, 3.55, 21.47], [-1.13, 0.47, 21.47], [-5.46, 6.0, 22.29], [-3.45, 2.0, 22.42], [-2.78, 0.02, 22.66], [-2.79, 3.98, 22.68], [-2.22, 6.0, 22.93], [-0.09, 2.03, 22.96], [-4.49, 4.44, 23.84], [-4.47, 7.56, 23.84], [-1.7, 3.48, 24.36], [-1.67, 0.54, 24.33], [-2.89, 5.97, 25.32], [-5.15, 1.99, 25.51], [-5.41, 7.92, 25.57], [-5.4, 4.08, 25.58], [-0.65, 6.01, 25.75], [-2.7, 1.96, 26.01], [-3.69, 4.17, 26.65], [-3.72, 7.74, 26.66], [-7.52, 3.89, 7.23], [-7.52, 0.12, 7.23], [-8.28, 6.01, 7.91], [-10.66, 2.0, 7.83], [-0.17, 0.1, 8.17], [-0.17, 3.91, 8.17], [-5.93, 6.0, 8.19], [-8.39, 2.01, 8.3], [-9.53, 4.39, 9.3], [-9.53, 7.61, 9.3], [-6.67, 3.61, 9.9], [-6.67, 0.39, 9.91], [-11.05, 6.0, 10.69], [-8.92, 2.0, 10.81], [-8.4, 0.02, 11.02], [-8.4, 3.99, 11.02], [-7.83, 6.0, 11.15], [-5.65, 2.0, 11.36], [-10.04, 4.46, 12.21], [-10.04, 7.55, 12.21], [-7.26, 3.54, 12.8], [-7.26, 0.46, 12.8], [-8.44, 6.0, 13.63], [-10.54, 2.0, 13.72], [0.0, 0.0, 13.96], [0.0, 4.0, 13.96], [-6.18, 6.0, 14.19], [-8.27, 2.0, 14.28], [-9.46, 4.46, 15.11], [-9.46, 7.55, 15.11], [-6.67, 3.54, 15.7], [-6.67, 0.46, 15.7], [-11.06, 6.0, 16.53], [-8.96, 2.0, 16.62], [-8.36, 0.0, 16.85], [-8.36, 4.0, 16.85], [-7.75, 6.0, 17.09], [-5.66, 2.0, 17.18], [-10.04, 4.46, 18.01], [-10.04, 7.55, 18.01], [-7.26, 3.54, 18.6], [-7.26, 0.46, 18.6], [-8.44, 6.0, 19.42], [-10.54, 2.0, 19.52], [0.0, 0.0, 19.75], [0.0, 4.0, 19.75], [-6.18, 6.0, 19.98], [-8.27, 2.0, 20.08], [-9.46, 4.46, 20.91], [-9.46, 7.55, 20.91], [-6.66, 3.54, 21.51], [-6.66, 0.46, 21.51], [-11.09, 5.98, 22.3], [-8.91, 2.0, 22.46], [-8.35, 8.0, 22.62], [-8.36, 4.01, 22.64], [-7.74, 6.0, 22.81], [-5.7, 2.0, 23.06], [-10.12, 4.36, 23.68], [-10.08, 7.57, 23.68], [-7.24, 3.61, 24.47], [-7.22, 0.42, 24.46], [-8.28, 6.07, 25.14], [-10.57, 2.0, 25.38], [-11.14, 7.95, 25.39], [-11.16, 4.05, 25.49], [-6.09, 6.0, 25.85], [-8.38, 2.05, 25.8], [-9.45, 4.61, 26.4], [-9.35, 7.71, 26.42], [-0.9, 7.91, 46.48], [-1.12, 3.25, 46.52], [-10.65, 6.09, 46.27], [-11.02, 1.74, 46.19], [-9.45, 3.13, 45.94], [-9.42, 0.08, 45.96], [-2.42, 3.68, 44.56], [-2.51, 7.67, 44.45], [-8.3, 3.62, 44.37], [-8.23, 7.81, 44.32], [-0.9, 5.75, 44.51], [-3.65, 1.7, 44.34], [-7.44, 1.71, 44.28], [-8.92, 5.71, 44.55], [-0.58, 1.69, 44.38], [-4.0, 5.7, 44.49], [-9.52, 3.39, 42.84], [-6.62, 4.11, 43.17], [-6.62, 7.27, 43.15], [-9.5, 0.03, 42.84], [-5.3, 1.8, 42.82], [-10.93, 5.66, 42.53], [-10.96, 1.69, 42.5], [-5.15, 5.68, 42.79], [-1.06, 0.06, 42.26], [-3.84, 7.28, 42.28], [-3.89, 4.07, 42.25], [-1.06, 3.35, 42.28], [-8.05, 7.7, 40.75], [-8.05, 3.7, 40.75], [-2.48, 7.7, 40.75], [-2.48, 3.7, 40.75], [-6.69, 1.7, 40.75], [-9.4, 5.7, 40.75], [-1.59, 5.7, 40.75], [-3.36, 1.69, 40.76], [-6.17, 5.68, 40.75], [-9.93, 1.71, 40.75], [-3.87, 7.32, 39.21], [-1.08, 0.08, 39.21], [-1.07, 3.33, 39.21], [-3.88, 4.07, 39.21], [-10.83, 5.7, 38.89], [-5.26, 1.7, 38.89], [-5.26, 5.7, 38.89], [-10.83, 1.7, 38.89], [-6.65, 4.07, 38.57], [-9.44, 3.32, 38.57], [-9.45, 0.07, 38.57], [-6.65, 7.33, 38.57], [-2.48, 3.7, 37.03], [-2.48, 7.7, 37.03], [-8.05, 3.7, 37.03], [-8.05, 7.7, 37.03], [-1.12, 5.7, 37.03], [-3.83, 1.7, 37.03], [-7.16, 1.7, 37.03], [-8.93, 5.7, 37.03], [-0.6, 1.68, 37.03], [-4.36, 5.71, 37.03], [-9.44, 3.32, 35.49], [-6.65, 4.08, 35.49], [-6.64, 7.33, 35.49], [-9.45, 0.07, 35.49], [-5.26, 1.7, 35.17], [-10.83, 5.7, 35.17], [-10.83, 1.7, 35.17], [-5.26, 5.7, 35.17], [-1.08, 0.07, 34.85], [-3.87, 7.32, 34.85], [-3.88, 4.07, 34.85], [-1.07, 3.33, 34.85], [-8.05, 7.7, 33.31], [-8.05, 3.7, 33.31], [-2.48, 7.7, 33.31], [-2.48, 3.7, 33.31], [-6.69, 1.7, 33.31], [-9.4, 5.7, 33.31], [-1.59, 5.7, 33.31], [-3.36, 1.69, 33.31], [-6.17, 5.68, 33.31], [-9.93, 1.71, 33.31], [-3.86, 7.33, 31.74], [-1.03, 0.07, 31.81], [-0.91, 3.34, 32.01], [-3.82, 4.09, 31.72], [-11.09, 5.75, 31.55], [-5.21, 1.74, 31.32], [-5.18, 5.7, 31.37], [-10.95, 1.69, 31.52], [-6.57, 4.01, 30.98], [-9.43, 3.31, 31.09], [-9.4, 7.92, 31.43], [-6.64, 7.25, 31.1], [-2.72, 3.87, 29.24], [-2.86, 7.63, 29.25], [-8.11, 3.55, 29.71], [-8.2, 7.75, 29.89], [-1.19, 5.76, 29.53], [-3.77, 1.75, 29.48], [-7.26, 1.59, 29.81], [-8.63, 5.65, 29.39], [-0.76, 2.12, 29.69], [-4.24, 5.76, 29.52], [-9.01, 2.63, 28.05], [-10.03, 0.15, 29.01], [-10.55, 6.1, 27.93], [-10.93, 1.78, 28.04], [-1.05, 0.42, 27.22], [-1.0, 3.34, 27.26]], "largest_force_eV_per_A": 0.033}, "notes_on_the_results": {"warnings": ["In the slab of La₂Zr₂O₇, the elements' potentials have shifted from the bulk's by amounts that differ by 0.52 eV, and their mean places its edges.", "La₂Zr₂O₇'s bare levels, and so the dipole, are those of its partly filled plane, and may be far from a real surface's. So may the line-up, where the crystals hardly bond."]}, "run_times": ["structure search with the learned potential PET-MAD and D3 (250 atoms): 392 s on 16 vCPUs (Intel Xeon).", "r²SCAN+rVV10 potentials and edges of a bulk crystal in our DFT code, 2 runs (20 to 22 atoms): 8 to 9 s each on 16 vCPUs (AMD EPYC).", "HSE06 band edges of a bulk crystal in our DFT code (20 atoms): 75 s on 60 vCPUs (AMD EPYC).", "HSE06 band edges of a bulk crystal in our DFT code (22 atoms): 13 s on 60 vCPUs (AMD EPYC).", "r²SCAN+rVV10 relaxation of a slab in our DFT code, 3 runs (110 to 250 atoms): 74 to 898 s each on 16 vCPUs (AMD EPYC, Intel Xeon).", "r²SCAN+rVV10 single point of a slab in our DFT code, 3 runs (110 to 250 atoms): 119 to 664 s each on 16 vCPUs (Intel Xeon)."]}